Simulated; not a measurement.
{"formula": "TaAgAl2", "space_group": "P4/mmm", "property": "plasma frequency and Fermi velocity", "method": {"name": "r²SCAN", "program": "The DFT code and BoltzTraP2 26.3.1", "known_error": "In our tests on 28 metals, its plasma frequencies missed the measured ones by 13% in the median and were mostly too high, most of all in the magnets Fe and FeSn, at 1.7 and 2.6 times the measured."}, "notes": ["BoltzTraP2 interpolated the bands from 273 irreducible k-points. The sums over the Fermi surface are at 300 K, without spin–orbit coupling. The plasma frequency is Drude's, unscreened. All electrons are taken to have one mean free path λ, which isn't calculated. Correlations that make electrons heavier are left out."], "values": {"plasma_frequency_eV": 4.85, "rms_fermi_velocity_1e5_m_per_s": 7.8, "resistivity_times_mean_free_path_1e-16_ohm_m2": 18.0, "lowest_plasma_frequency_eV": 4.68, "highest_plasma_frequency_eV": 5.18, "resistivity_times_mean_free_path_along_best_axis_1e-16_ohm_m2": 15.3, "resistivity_times_mean_free_path_along_worst_axis_1e-16_ohm_m2": 19.8}, "structure": {"cell": {"a": 4.116, "c": 3.796}, "sites": [["Ta", "1a", 0, 0, 0], ["Ag", "1c", 0.5, 0.5, 0], ["Al", "2e", 0, 0.5, 0.5]], "relaxed_in": "r²SCAN", "starting_structure": "a guess, made by putting other elements into a known structure and scaling its cell"}, "ground_state": {"method": "r²SCAN", "program": "dft", "energy_above_hull_meV_per_atom": 137, "magnetic_order": "none"}, "notes_on_the_results": {"notes": ["The plasma frequency is 4.68 eV in the ab plane and 5.18 along c, with a root mean square of 4.85. On their own k-mesh, these sums have 0.24 states per eV and atom at the Fermi level.", "The resistivity times λ is 19.8 × 10⁻¹⁶ Ω m² in the ab plane and 15.3 along c, with a harmonic mean of 18.0."]}, "run_times": {"this_property": ["r²SCAN single point with band energies, 3 runs (4 atoms, 686 k-points): from 7 s (bands at 120 k-points) to 11 s (bands at 273 k-points) on 4 vCPUs (AMD EPYC), summing to 27 s.", "BoltzTraP2, band interpolation and Boltzmann transport, 2 runs (4 atoms, 4 bands): 9 s (120 irreducible k-points) and 12 s (273 irreducible k-points) on 4 vCPUs (Intel Xeon).", "Together these used 3.2 vCPU-minutes."]}}